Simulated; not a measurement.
{"formula": "NaRe2O2F6", "space_group": "C2/m", "property": "plasma frequency and Fermi velocity", "method": {"name": "r²SCAN", "program": "The DFT code and BoltzTraP2 26.3.1", "known_error": "In our tests on 28 metals, its plasma frequencies missed the measured ones by 13% in the median and were mostly too high, most of all in the magnets Fe and FeSn, at 1.7 and 2.6 times the measured."}, "notes": ["BoltzTraP2 interpolated the bands from 1016 irreducible k-points. The sums over the Fermi surface are at 300 K, without spin–orbit coupling. The plasma frequency is Drude's, unscreened. All electrons are taken to have one mean free path λ, which isn't calculated. Correlations that make electrons heavier are left out."], "caution": "Some of these results are doubtful; see the notes after them.", "values": {"plasma_frequency_eV": 4.18, "rms_fermi_velocity_1e5_m_per_s": 6.79, "resistivity_times_mean_free_path_1e-16_ohm_m2": 19.7, "lowest_plasma_frequency_eV": 0.03, "highest_plasma_frequency_eV": 7.24, "resistivity_times_mean_free_path_along_best_axis_1e-16_ohm_m2": 6.57, "resistivity_times_mean_free_path_along_worst_axis_1e-16_ohm_m2": null}, "structure": {"cell": {"a": 11.131, "b": 3.707, "c": 8.787, "beta": 123.66}, "sites": [["Na", "2a", 0, 0, 0], ["Re", "4i", 0.4357, 0, 0.3268], ["O", "4i", 0.065, 0, 0.6772], ["F", "4i", 0.2373, 0, 0.1306], ["F", "4i", 0.3465, 0, 0.4772], ["F", "4i", 0.5036, 0, 0.1664]], "relaxed_in": "r²SCAN", "starting_structure": "a guess, made by putting other elements into another crystal's structure, and relaxing or resizing it with learned potentials"}, "ground_state": {"method": "r²SCAN", "program": "dft", "energy_above_hull_meV_per_atom": 5, "magnetic_order": "none"}, "notes_on_the_results": {"notes": ["The plasma frequency is 7.24 eV along b, 0.06 at 9° from the normal to the ab plane and 0.03 at 9° from a, with a root mean square of 4.18. On their own k-mesh, these sums have 0.20 states per eV and atom at the Fermi level.", "The resistivity times λ is 6.57 × 10⁻¹⁶ Ω m² along b, 78000 at 5° from the normal to the ab plane and over 100000 at 5° from a, with a harmonic mean of 19.7. A product of over 999 isn't given as a value, since it is only rough, and the k-mesh's noise can make it far too low.", "A plasma frequency under 0.2 eV may be mostly the k-mesh's noise.", "Its free electrons move almost only along one direction. Such a metal often opens a gap by a Peierls distortion, which needs a larger cell or less symmetry than the relaxation allows."]}, "run_times": {"this_property": ["r²SCAN single point with band energies, 5 runs (11 atoms, 300 k-points): from 4 s (bands at 144 k-points) to 23 s (bands at 1,016 k-points) on 16 vCPUs, summing to 83 s.", "BoltzTraP2, band interpolation and Boltzmann transport, 3 runs (11 atoms, 4 bands): from 3 s (352 irreducible k-points) to 9 s (1,016 irreducible k-points) on 4 vCPUs (AMD EPYC), summing to 16 s.", "Together these used 23 vCPU-minutes."]}}